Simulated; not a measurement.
{"material": "C2/m NbAs₂(001) on P-4m2 InGaAs₂(112) [zincblende (110)]", "family": "metals on semiconductors and insulators", "design": {"substrate": "InGaAs2", "film": "NbAs2", "fit": 1}, "method": "One abrupt interface between two stoichiometric slabs in vacuum, at 0 K, with the film strained to the substrate. Indices are on the axes of each space group's standard setting. Each crystal was relaxed beforehand in r²SCAN+rVV10 in VASP. The learned potential PET-MAD ranked its faces and endings, and with D3 chose the arrangement, and but for magnetic metals and some other magnets set the film's thinning and inner displacements and each slab's far face, which DFT holds as they are. r²SCAN+rVV10 in our DFT code (PAW, 480 eV, dipole correction) relaxed up to 6 Å on each side of the interface, and the same atoms of each slab alone, for up to three pairs of endings. The values are those of the pair with the highest work of separation less the cost of its two cuts, which is the potential's less what the bare slabs gain in DFT. Band edges are those of the unstrained bulk crystals in HSE06, plus any spin–orbit shift from r²SCAN in VASP, lined up by the atoms' potentials in each slab's middle, and followed to the interface along any field there.", "check_against_measurements": {"summary": "The barriers were compared with published measurements on 249 pairs, whatever face was measured and with a pair's two barriers related by its measured gap, and were 0.45 eV off for electrons and 0.53 for holes (root mean square), with the largest misses on wide gaps. Their differences between two substrates under one metal beat predicting none, though for electrons only narrowly without the gaps of over 5 eV, but those between two metals on one substrate didn't: they were 0.44 eV off against 0.38, though 70% of those measured at 0.2 eV or more had the right sign. The works were compared with those of 62 pairs, mostly from liquid drops on ceramics or glass and then raised by 28% (the median by which the solid metals' calculated surface energies exceed their liquids' measured surface tensions), and were 0.76 J/m² too high on average, most of all on nitrides, SiC and diamond, and their differences were worse than predicting none (1.04 against 0.54 J/m²). The dipole is unchecked. Where two metals' barriers were calculated to differ by 0.65 eV or more, the measured difference was typically a third of that, so a ranking of metals is the calculation's, and may not hold in real contacts. The 25 electron barriers that were calculated at 0.6 eV or less, with 1.5 eV or more for holes, were 0.5 eV too low on average. About a fifth of the library was added after this comparison: most of its magnets, ordered alloys and semimetals, every crystal of over 24 atoms, and those with Pr, Nd or a noble gas. Eleven electron barriers with those metals, seven of them Cr's, were then 0.77 eV off, or 0.43 without Cr on BN, which was 2.2 eV too low. Three more were stopped unfinished.", "properties": {"electron barrier": {"bar": "missed, with an error in a change of substrate of 0.63 eV, against a bar of 0.40 and 1.31 for predicting no change", "least_change_taken_as_resolved": "0.65 eV"}, "hole barrier": {"bar": "missed, with an error in a change of substrate of 0.80 eV, against a bar of 0.40 and 1.71 for predicting no change", "least_change_taken_as_resolved": "0.8 eV"}}, "failed": {"a barrier's change between two metals on one substrate": "an error of 0.44 eV, against a bar of 0.40 and 0.38 for predicting no change", "work of separation": "an error in a change of 1.04 J/m², against a bar of 0.45 and 0.54 for predicting no change"}}, "known_limit": "Against measurements of liquid metals on crystals with a gap, this method's works of separation did worse than predicting no change. They are those of ideal, clean faces, and can be many times the measured ones, above all on diamond, SiC and nitrides.", "warnings": ["InGaAs₂ is a small ordered cell, which stands for a crystal whose mixed atoms are usually disordered. Its gap and band edges may differ from a random one's by a few tenths of an eV.", "Nothing tests how far the two crystals would react in time, or whether this interface could be grown. Other faces, endings or oxygen contents can give very different values."], "caution": "Some of these results are doubtful; see the notes after them.", "substrate": {"formula": "InGaAs2", "space_group": "P-4m2", "lattice_lengths_A": [4.129, 4.129, 5.929], "face": "(112)", "cells_in_the_ending": 1, "outer_planes_before_relaxing": "InGaAs₂, InGaAs₂ at 2.2 Å", "on_the_relaxed_bare_face": "each element's outermost atom lies at a depth of 0.0 Å for As, 0.7 Å for In and 0.8 Å for Ga", "hse06_gap_eV": 0.56, "r2scan_rvv10_gap_without_spin_orbit_coupling_eV": 0.33, "spin_orbit_coupling_included": true, "bare_ionisation_energy_eV": 5.04, "bare_electron_affinity_eV": 4.49}, "film": {"formula": "NbAs2", "space_group": "C2/m", "lattice_lengths_A": [9.362, 3.405, 7.82], "face": "(001)", "cells_in_the_ending": 1, "outer_planes_before_relaxing": "Nb, As at 0.6 Å, As at 2.1 Å, Nb at 2.7 Å", "on_the_relaxed_bare_face": "each element's outermost atom lies at a depth of 0.0 Å for As and 0.4 Å for Nb", "note": "The lattice lengths are the unstrained crystal's, and the bare levels the strained film's.", "bare_work_function_eV": 4.01}, "fit": "6 cells of NbAs₂(001) on 2 of InGaAs₂(112), with [1-10] along [20-1], in 97.2 Å² and 160 atoms; the film is strained by +2.2% and −0.5% in the plane and −0.4% along its normal", "values": {"electron_barrier_eV": 0.08, "hole_barrier_eV": 0.48, "work_of_separation_J_per_m2": 1.81, "shortest_distance_across_A": 2.54, "interface_dipole_eV": -0.55}, "standard_errors": {"electron_barrier_eV": 0.2, "hole_barrier_eV": 0.2, "interface_dipole_eV": 0.2}, "definitions": {"electron_barrier_eV": "The substrate's conduction edge less the Fermi level.", "hole_barrier_eV": "The Fermi level less the substrate's valence edge.", "work_of_separation_J_per_m2": "The energy to part the interface into two relaxed slabs, with the film still strained.", "shortest_distance_across_A": "The shortest distance between an atom of the substrate and one of the film.", "interface_dipole_eV": "How far joining raises the film's levels against the substrate's, from where a common vacuum level puts them.", "standard_errors": "Rough allowances for tied endings, a field in a slab, charge in r²SCAN's bands or a semimetal's gap on the k-mesh. They aren't statistical, and leave out the method's own error."}, "search": ["the learned potential PET-MAD, with D3's dispersion, relaxed 96 placings of 3 pairs of endings, and has a work of separation of 1.76 J/m² for this one", "InGaAs₂ ends, before relaxing and in one cell of its face, in InGaAs₂, InGaAs₂ at 2.2 Å", "NbAs₂ ends, before relaxing and in one cell of its face, in Nb, As at 0.6 Å, As at 2.1 Å, Nb at 2.7 Å", "InGaAs₂'s indices are on its ordered cell's axes, and its (112) is the (110) face of its parent zincblende"], "other_endings": ["in the same DFT with NbAs₂ ending in As, Nb at 1.9 Å, As at 2.5 Å, which ranks 0.71 J/m² behind: electron barrier −0.21 eV, hole barrier 0.77 eV, dipole +0.98 eV and work of separation 1.17 J/m², with a bare work function of 5.25 eV for NbAs₂ and As–Ga nearest across (its joined cell's furthest atom, of As, moved 1.26 Å; less sure, for charge in r²SCAN's own bands, a negative barrier, a rearranged joined cell and a rearranged bare slab)", "in the same DFT with NbAs₂ ending in As, As at 0.4 Å, Nb at 2.3 Å, As at 2.9 Å, which ranks 1.21 J/m² behind: electron barrier 0.03 eV, hole barrier 0.53 eV, dipole +0.56 eV and work of separation 0.59 J/m², with a bare work function of 5.07 eV for NbAs₂ and As–Ga nearest across (its joined cell's furthest atom, of As, moved 0.61 Å; less sure, for charge in r²SCAN's own bands)"], "bonding": "shortest distance across 2.54 Å (Nb–As, the film's atom first); contacts within 1.17 times their covalent radii and 0.7 Å of both atoms' shortest: Nb–As 7.2 per nm² at 2.54–2.78 Å, Nb–Ga 2.1 per nm² at 2.67–2.95 Å, Nb–In 4.1 per nm² at 2.82–3.05 Å", "structure": {"cell_A": [[5.839, 8.321, 0.0], [-5.839, 8.321, 0.0], [0.0, 0.0, 48.0]], "symbols": "As In Ga As As In Ga As As In Ga As As In Ga As As In Ga As As In Ga As As In Ga As As In Ga As As In Ga As As In Ga As As In Ga As As In Ga As As In Ga As As In Ga As As In Ga As As In Ga As As In Ga As As In Ga As As In Ga As As In Ga As As In Ga As As In Ga As As As Nb As As Nb As As Nb As As Nb As As Nb As As Nb As As Nb As As Nb As As Nb As As Nb As As Nb As As Nb As As Nb As As Nb As As Nb As As Nb As As Nb As As Nb As As Nb As As Nb As As Nb As As Nb As As Nb As As Nb", "substrate_atoms": 88, "positions_from_the_learned_potential_A": [[-1.53, 10.0, 6.51], [-0.41, 3.92, 7.25], [5.42, 8.0, 7.31], [4.08, 6.08, 6.67], [1.47, 7.96, 8.85], [-2.9, 10.12, 8.78], [2.93, 5.97, 8.86], [1.48, 3.97, 9.02], [-1.47, 14.24, 10.9], [-0.02, 8.09, 11.02], [-0.02, 3.9, 11.01], [-1.51, 10.24, 11.04], [1.46, 3.85, 12.99], [2.92, 6.02, 13.07], [-2.92, 10.18, 13.07], [1.46, 8.18, 13.15], [-1.46, 10.13, 15.07], [-0.0, 12.29, 15.15], [-0.0, 8.13, 15.15], [-1.46, 14.46, 15.23], [1.46, 8.08, 17.15], [-2.92, 10.24, 17.23], [2.92, 6.08, 17.23], [1.46, 4.09, 17.31], [-1.46, 14.35, 19.23], [0.0, 8.19, 19.31], [-0.0, 12.35, 19.31], [-1.46, 10.36, 19.39], [1.46, 3.98, 21.31], [2.92, 6.15, 21.39], [-2.92, 10.31, 21.39], [1.46, 8.31, 21.47], [-1.49, 10.2, 23.44], [0.03, 4.03, 23.53], [0.02, 8.25, 23.47], [-1.39, 14.59, 23.48], [1.39, 8.07, 25.53], [-2.7, 10.13, 25.8], [2.94, 6.16, 25.37], [1.69, 4.05, 25.61], [4.12, 6.01, 27.52], [-0.01, 16.47, 27.77], [0.23, 4.38, 27.53], [-0.74, 10.22, 27.73], [4.31, 10.0, 6.51], [-0.41, 12.24, 7.25], [-0.42, 8.0, 7.31], [-1.76, 6.08, 6.67], [-4.37, 7.96, 8.85], [2.94, 10.12, 8.78], [-2.91, 5.97, 8.86], [1.48, 12.29, 9.02], [-1.47, 5.92, 10.9], [-0.02, 16.42, 11.02], [-0.02, 12.22, 11.01], [4.33, 10.24, 11.04], [1.46, 12.17, 12.99], [-2.92, 6.02, 13.07], [2.92, 10.18, 13.07], [-4.38, 8.18, 13.15], [4.38, 10.13, 15.07], [-0.0, 3.97, 15.15], [-0.0, 16.45, 15.15], [-1.46, 6.13, 15.23], [-4.38, 8.08, 17.15], [2.92, 10.24, 17.23], [-2.92, 6.08, 17.23], [1.46, 12.41, 17.31], [-1.46, 6.03, 19.23], [-0.0, 16.52, 19.31], [-0.0, 4.03, 19.31], [4.38, 10.36, 19.39], [1.46, 12.3, 21.31], [-2.92, 6.15, 21.39], [2.92, 10.31, 21.39], [-4.38, 8.31, 21.47], [4.3, 10.27, 23.44], [-0.06, 12.36, 23.41], [5.79, 8.34, 23.39], [-1.42, 6.24, 23.6], [-4.58, 8.3, 25.41], [2.85, 10.29, 25.65], [-3.1, 6.35, 25.4], [1.53, 12.55, 25.47], [-2.6, 6.78, 27.76], [0.37, 7.12, 27.85], [0.16, 12.56, 27.39], [-1.63, 2.87, 27.81], [1.25, 11.46, 41.49], [1.67, 13.83, 41.06], [2.0, 11.99, 39.02], [-1.63, 5.26, 38.53], [1.41, 13.65, 36.96], [0.7, 11.07, 36.4], [-1.96, 5.01, 34.54], [1.91, 11.93, 34.18], [0.23, 12.8, 32.3], [-3.36, 6.0, 31.7], [1.63, 11.8, 30.14], [-1.94, 4.96, 29.55], [-1.67, 7.3, 41.49], [-1.25, 9.67, 41.06], [-0.92, 7.83, 39.02], [1.29, 9.42, 38.53], [-1.51, 9.49, 36.96], [-2.22, 6.91, 36.4], [0.96, 9.17, 34.54], [-1.01, 7.75, 34.17], [-2.7, 8.67, 32.32], [-0.53, 10.28, 31.7], [-1.2, 7.61, 30.38], [0.86, 9.27, 29.7], [-0.69, 14.24, 41.49], [5.56, 8.28, 41.06], [0.05, 14.77, 39.02], [-3.57, 8.03, 38.53], [5.3, 8.1, 36.96], [-1.25, 13.85, 36.4], [-3.9, 7.78, 34.54], [-0.04, 14.69, 34.17], [4.1, 7.28, 32.31], [-5.36, 8.83, 31.78], [-0.25, 14.54, 30.32], [-3.84, 7.74, 29.81], [-3.61, 10.08, 41.49], [2.64, 4.12, 41.06], [-2.87, 10.61, 39.02], [-0.66, 12.19, 38.53], [2.38, 3.94, 36.96], [-4.17, 9.69, 36.4], [-0.98, 11.94, 34.54], [-2.96, 10.55, 34.18], [1.22, 3.09, 32.3], [-2.44, 13.01, 31.73], [-3.26, 10.34, 30.09], [-1.05, 12.02, 29.64], [3.2, 8.69, 41.49], [3.62, 11.06, 41.06], [3.94, 9.22, 39.02], [0.32, 2.49, 38.53], [3.35, 10.88, 36.96], [2.64, 8.3, 36.4], [-0.01, 2.24, 34.54], [3.84, 9.17, 34.17], [2.16, 10.05, 32.29], [-1.46, 3.27, 31.7], [3.49, 8.92, 30.12], [-0.08, 2.14, 29.76], [0.28, 4.53, 41.49], [0.7, 6.9, 41.06], [1.02, 5.06, 39.02], [3.24, 6.65, 38.53], [0.43, 6.72, 36.96], [-0.28, 4.14, 36.4], [2.91, 6.4, 34.54], [0.93, 4.99, 34.17], [-0.75, 5.83, 32.28], [1.42, 7.5, 31.71], [0.72, 4.71, 30.16], [2.87, 6.36, 29.76]], "relaxed_positions_A": [[-1.53, 10.0, 6.51], [-0.41, 3.92, 7.25], [5.42, 8.0, 7.31], [4.08, 6.08, 6.67], [1.47, 7.96, 8.85], [-2.9, 10.12, 8.78], [2.93, 5.97, 8.86], [1.48, 3.97, 9.02], [-1.47, 14.24, 10.9], [-0.02, 8.09, 11.02], [-0.02, 3.9, 11.01], [-1.51, 10.24, 11.04], [1.46, 3.85, 12.99], [2.92, 6.02, 13.07], [-2.92, 10.18, 13.07], [1.46, 8.18, 13.15], [-1.46, 10.13, 15.07], [0.0, 12.29, 15.15], [0.0, 8.13, 15.15], [-1.46, 14.46, 15.23], [1.46, 8.08, 17.15], [-2.92, 10.24, 17.23], [2.92, 6.08, 17.23], [1.46, 4.09, 17.31], [-1.46, 14.35, 19.23], [0.0, 8.19, 19.31], [0.0, 12.35, 19.31], [-1.46, 10.36, 19.39], [1.46, 3.98, 21.31], [2.92, 6.15, 21.39], [-2.92, 10.31, 21.39], [1.46, 8.31, 21.47], [-1.57, 10.15, 23.47], [0.05, 4.01, 23.55], [-0.01, 8.23, 23.45], [-1.35, 14.56, 23.44], [1.47, 8.05, 25.43], [-2.63, 10.12, 25.94], [2.98, 6.12, 25.32], [1.69, 4.04, 25.65], [4.1, 6.05, 27.5], [-0.02, 16.52, 27.79], [0.11, 4.64, 27.44], [-0.56, 10.28, 27.79], [4.31, 10.0, 6.51], [-0.41, 12.24, 7.25], [-0.42, 8.0, 7.31], [-1.76, 6.08, 6.67], [-4.37, 7.96, 8.85], [2.94, 10.12, 8.78], [-2.91, 5.97, 8.86], [1.48, 12.29, 9.02], [-1.47, 5.92, 10.9], [-0.02, 16.42, 11.02], [-0.02, 12.22, 11.01], [4.33, 10.24, 11.04], [1.46, 12.17, 12.99], [-2.92, 6.02, 13.07], [2.92, 10.18, 13.07], [-4.38, 8.18, 13.15], [4.38, 10.13, 15.07], [0.0, 3.97, 15.15], [0.0, 16.45, 15.15], [-1.46, 6.13, 15.23], [-4.38, 8.08, 17.15], [2.92, 10.24, 17.23], [-2.92, 6.08, 17.23], [1.46, 12.41, 17.31], [-1.46, 6.03, 19.23], [0.0, 16.52, 19.31], [0.0, 4.03, 19.31], [4.38, 10.36, 19.39], [1.46, 12.3, 21.31], [-2.92, 6.15, 21.39], [2.92, 10.31, 21.39], [-4.38, 8.31, 21.47], [4.3, 10.26, 23.43], [-0.11, 12.27, 23.35], [5.8, 8.34, 23.39], [-1.44, 6.22, 23.64], [-4.57, 8.33, 25.42], [2.86, 10.3, 25.66], [-3.26, 6.26, 25.35], [1.39, 12.44, 25.42], [-3.4, 6.18, 27.86], [0.77, 7.21, 27.85], [0.43, 12.97, 27.6], [-1.58, 2.89, 27.85], [1.32, 11.52, 41.53], [1.74, 13.89, 41.09], [2.06, 12.05, 39.06], [-1.56, 5.32, 38.57], [1.47, 13.71, 36.99], [0.76, 11.13, 36.44], [-1.89, 5.07, 34.58], [1.95, 11.96, 34.21], [0.28, 12.84, 32.33], [-3.31, 6.08, 31.71], [1.7, 11.82, 30.26], [-1.85, 5.03, 29.61], [-1.6, 7.36, 41.53], [-1.18, 9.73, 41.09], [-0.86, 7.89, 39.06], [1.36, 9.48, 38.57], [-1.45, 9.55, 36.99], [-2.16, 6.97, 36.44], [1.03, 9.23, 34.58], [-0.97, 7.79, 34.19], [-2.63, 8.7, 32.32], [-0.45, 10.32, 31.75], [-1.18, 7.64, 30.29], [0.92, 9.3, 29.73], [-0.63, 14.3, 41.53], [5.63, 8.34, 41.09], [0.12, 14.83, 39.06], [-3.51, 8.09, 38.57], [5.36, 8.16, 36.99], [-1.18, 13.91, 36.44], [-3.84, 7.84, 34.58], [-0.0, 14.74, 34.21], [4.15, 7.32, 32.33], [-5.3, 8.89, 31.75], [-0.18, 14.6, 30.35], [-3.76, 7.84, 29.77], [-3.55, 10.14, 41.53], [2.71, 4.18, 41.09], [-2.8, 10.67, 39.06], [-0.59, 12.25, 38.57], [2.45, 4.0, 36.99], [-4.1, 9.75, 36.44], [-0.92, 12.0, 34.58], [-2.93, 10.58, 34.2], [1.24, 3.14, 32.31], [-2.37, 13.06, 31.75], [-3.19, 10.41, 30.09], [-0.91, 12.05, 29.71], [3.27, 8.75, 41.53], [3.68, 11.12, 41.09], [4.01, 9.28, 39.06], [0.38, 2.54, 38.57], [3.42, 10.94, 36.99], [2.71, 8.36, 36.44], [0.06, 2.29, 34.58], [3.89, 9.21, 34.2], [2.19, 10.11, 32.33], [-1.41, 3.32, 31.7], [3.58, 9.02, 30.21], [0.03, 2.24, 29.71], [0.35, 4.59, 41.53], [0.77, 6.96, 41.09], [1.09, 5.12, 39.06], [3.3, 6.71, 38.57], [0.5, 6.78, 36.99], [-0.21, 4.2, 36.44], [2.98, 6.46, 34.58], [0.97, 5.01, 34.19], [-0.7, 5.9, 32.28], [1.5, 7.55, 31.75], [0.79, 4.8, 30.22], [2.99, 6.48, 29.78]], "largest_force_eV_per_A": 0.036}, "notes_on_the_results": {"warnings": ["The Fermi level has reached r²SCAN's own conduction band, whose carriers hold it back, so the barriers are less sure. The edges are read just behind the relaxed atoms.", "NbAs₂ has few states at its Fermi level, which its faces, strain or doping can therefore move, and it's calculated without spin–orbit coupling.", "The joined cell has rearranged, moving an atom of As in InGaAs₂ by 2.0 Å, and another search could end elsewhere.", "Alone, the slab of NbAs₂ has rearranged, moving an atom of Nb by 1.3 Å. Its bare levels are that slab's, and the work is measured against it."]}, "run_times": ["structure search with the learned potential PET-MAD and D3 (160 atoms): 605 s on 16 vCPUs (AMD EPYC).", "r²SCAN+rVV10 potentials and edges of a bulk crystal in our DFT code (4 atoms): 6 s on 16 vCPUs (AMD EPYC).", "HSE06 band edges of a bulk crystal in our DFT code (4 atoms): 7 s on 16 vCPUs (AMD EPYC).", "r²SCAN+rVV10 relaxation of a slab in our DFT code, 7 runs (72 to 160 atoms): 71 to 1,262 s each on 16 vCPUs (Intel Xeon).", "r²SCAN+rVV10 single point of a slab in our DFT code, 3 runs (160 atoms): 243 to 400 s each on 60 vCPUs (AMD EPYC, Intel Xeon).", "r²SCAN+rVV10 single point of a slab in our DFT code, 4 runs (72 to 88 atoms): 35 to 578 s each on 16 vCPUs (AMD EPYC, Intel Xeon)."]}